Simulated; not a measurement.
{"material": "Fd-3m C(110) on I23 Bi₁₂SiO₂₀(110)", "family": "junctions of semiconductors and insulators", "design": {"substrate": "Bi12SiO20", "film": "C", "fit": 1}, "method": "One abrupt interface between two stoichiometric slabs in vacuum, at 0 K, with the film strained to the substrate. Indices are on the axes of each space group's standard setting. Each crystal was relaxed beforehand in r²SCAN+rVV10 in VASP. The learned potential PET-MAD ranked its faces and endings, and with D3 chose the arrangement, and but for magnetic metals and some other magnets set the film's thinning and inner displacements and each slab's far face, which DFT holds as they are. r²SCAN+rVV10 in our DFT code (PAW, 480 eV, dipole correction) relaxed up to 6 Å on each side of the interface, and the same atoms of each slab alone, for up to three pairs of endings. The values are those of the pair with the highest work of separation less the cost of its two cuts, which is the potential's less what the bare slabs gain in DFT. Band edges are those of the unstrained bulk crystals in HSE06, plus any spin–orbit shift, lined up by the atoms' potentials in each slab's middle, and followed to the interface along any field there. The spin–orbit shifts of Bi₁₂SiO₂₀ are HSE06's own, on that build. They're how far the whole zone's edges move, against the mean potential, when the coupling is turned on.", "check_against_measurements": {"summary": "The valence offsets were compared with published measurements on 103 pairs, whatever face was measured, and the conduction offsets on 40, many of them derived from measured gaps. They were 0.91 and 0.93 eV off (root mean square). Half of the valence offsets were within 0.38 eV, but 19 missed by over 1 eV, and the worst by 3.9 eV. Sorted afterwards, those with a face that is said to be made neutral by a partly filled plane, or with a warning of a field, did no better than predicting no change, and those with a gap of over 6 eV were about 1.2 eV off. The work and the dipole are unchecked. About a fifth of the library was added after this comparison: most of its magnets, ordered alloys and semimetals, every crystal of over 24 atoms, and those with Pr, Nd or a noble gas.", "properties": {"valence offset": {"bar": "missed, with a mean error in a change of 0.92 eV, against a bar of 0.35 and 1.76 for predicting no change", "least_change_taken_as_resolved": "0.95 eV"}, "conduction offset": {"bar": "missed, with a mean error in a change of 0.70 eV, against a bar of 0.35 and 1.42 for predicting no change", "least_change_taken_as_resolved": "0.95 eV"}}}, "known_limit": "Our DFT code often warns that a k-mesh, which is shifted off Γ, lacks the crystal's symmetry. For 107 bulk crystals with that warning, the HSE06 gaps were within 0.1 eV of VASP's. Its effect on the slabs is untested.", "warnings": ["Only those faces of Bi₁₂SiO₂₀ that have small cells were tried, so it may have one of lower energy.", "Nothing tests how far the two crystals would react in time, or whether this interface could be grown. Other faces, endings or oxygen contents can give very different values."], "caution": "Some of these results are doubtful; see the notes after them.", "substrate": {"formula": "Bi12SiO20", "space_group": "I23", "lattice_lengths_A": [10.07, 10.07, 10.07], "face": "(110)", "cells_in_the_ending": 1, "outer_planes_before_relaxing": "Bi, O₄ at 0.9 Å, Bi₂ at 1.3 Å, O₂ at 1.9 Å (the cut goes through a plane of Bi₂, and leaves it partly filled, with Bi)", "on_the_relaxed_bare_face": "each element's outermost atom lies at a depth of 0.0 Å for Bi, 0.3 Å for O and 3.3 Å for Si", "hse06_gap_eV": 3.2, "r2scan_rvv10_gap_without_spin_orbit_coupling_eV": 2.82, "spin_orbit_coupling_included": true, "bare_ionisation_energy_eV": null, "bare_electron_affinity_eV": null}, "film": {"formula": "C", "space_group": "Fd-3m", "lattice_lengths_A": [3.559, 3.559, 3.559], "face": "(110)", "cells_in_the_ending": 1, "outer_planes_before_relaxing": "C₂, C₂ at 1.3 Å, C₂ at 2.5 Å", "note": "The lattice lengths are the unstrained crystal's, and the bare levels the strained film's.", "hse06_gap_eV": 5.3, "r2scan_rvv10_gap_without_spin_orbit_coupling_eV": 4.34, "spin_orbit_coupling_included": false, "bare_ionisation_energy_eV": null, "bare_electron_affinity_eV": null}, "fit": "8 cells of C(110) on 1 of Bi₁₂SiO₂₀(110), with [1-12] along [1-1-1], in 71.7 Å² and 291 atoms; the film is strained by +0.0% and +0.0% in the plane and +0.1% along its normal", "values": {"valence_offset_eV": null, "conduction_offset_eV": null, "work_of_separation_J_per_m2": null, "shortest_distance_across_A": 1.35, "interface_dipole_eV": null, "alignment": null}, "standard_errors": {}, "definitions": {"valence_offset_eV": "The film's valence edge less the substrate's.", "conduction_offset_eV": "The film's conduction edge less the substrate's.", "work_of_separation_J_per_m2": "The energy to part the interface into two relaxed slabs, with the film still strained.", "shortest_distance_across_A": "The shortest distance between an atom of the substrate and one of the film.", "interface_dipole_eV": "How far joining raises the film's levels against the substrate's, from where a common vacuum level puts them."}, "search": ["Bi₁₂SiO₂₀ ends, before relaxing and in one cell of its face, in Bi, O₄ at 0.9 Å, Bi₂ at 1.3 Å, O₂ at 1.9 Å (the cut goes through a plane of Bi₂, and leaves it partly filled, with Bi)", "C ends, before relaxing and in one cell of its face, in C₂, C₂ at 1.3 Å, C₂ at 2.5 Å", "the far face of C, away from the interface, is capped with hydrogen, which the count of atoms includes"], "other_endings": [], "bonding": "shortest distance across 1.35 Å (C–O, the film's atom first); contacts within 1.17 times their covalent radii and 0.7 Å of both atoms' shortest: C–O 1.4 per nm² at 1.35 Å, C–Bi 2.8 per nm² at 2.45–2.59 Å", "structure": {"cell_A": [[8.721, 0.0, 0.0], [-2.907, 8.222, 0.0], [0.0, 0.0, 50.4]], "symbols": "Bi O O O O Bi Bi O O O Bi Bi Bi O Si O O O O O Bi Bi Bi O O O Bi Bi O O O O Bi Bi O O O O Bi Bi O O O Bi Bi Bi O Si O O O O O Bi Bi Bi O O O Bi Bi O O O O Bi Bi O O O O Bi Bi O O O Bi Bi Bi O Si O O O O O Bi Bi Bi O O O Bi Bi O O O O Bi C C C C C C C C C C C C C C C C C C C C C C H H C C C C C C C C C C C C C C C C C C C C C C H H C C C C C C C C C C C C C C C C C C C C C C H H C C C C C C C C C C C C C C C C C C C C C C H H C C C C C C C C C C C C C C C C C C C C C C H H C C C C C C C C C C C C C C C C C C C C C C H H C C C C C C C C C C C C C C C C C C C C C C H H C C C C C C C C C C C C C C C C C C C C C C H H", "substrate_atoms": 99, "positions_from_the_learned_potential_A": [[3.47, 3.19, 7.12], [1.59, 1.89, 7.41], [2.06, 4.57, 7.72], [1.92, 7.92, 7.8], [-1.05, 3.58, 7.94], [2.67, 0.12, 8.27], [6.58, 5.4, 8.32], [4.86, 4.26, 8.47], [3.65, 1.93, 8.91], [5.26, 7.29, 9.18], [0.71, 3.27, 8.93], [2.71, 6.47, 9.04], [5.87, 1.79, 9.41], [0.63, 5.91, 9.56], [5.8, 8.16, 10.43], [2.39, 8.22, 10.5], [6.92, 5.02, 10.4], [1.66, 0.06, 10.33], [8.1, 1.47, 10.44], [5.29, 2.65, 11.27], [-0.1, 6.06, 11.5], [5.06, 4.82, 11.57], [2.81, 2.0, 11.8], [5.4, 7.44, 11.85], [0.61, 4.08, 12.07], [2.28, 6.17, 12.32], [2.86, 8.16, 12.61], [-0.75, 2.69, 12.82], [3.64, 0.46, 12.97], [6.44, 4.75, 13.16], [3.53, 3.5, 13.21], [1.15, 1.62, 13.26], [-1.99, 7.75, 13.96], [2.15, 4.82, 14.06], [4.05, 5.73, 14.76], [7.94, 0.39, 14.81], [-0.58, 3.54, 14.86], [2.13, 7.7, 15.05], [5.69, 4.3, 15.2], [3.83, 1.31, 15.4], [2.13, 0.14, 15.72], [6.55, 6.06, 15.91], [2.36, 3.33, 16.22], [3.83, 7.39, 16.22], [-0.04, 2.27, 16.43], [-0.04, 6.02, 16.54], [6.55, 1.7, 16.71], [2.91, 4.11, 17.57], [-0.53, 4.11, 17.57], [4.05, 0.87, 17.57], [4.56, 4.11, 17.57], [2.36, 5.67, 17.57], [-0.58, 6.74, 18.43], [5.69, 1.96, 18.59], [2.15, 0.71, 18.71], [5.69, 6.07, 18.92], [2.36, 3.33, 18.92], [3.53, 8.19, 19.23], [-0.58, 2.05, 19.41], [-0.04, 4.04, 19.73], [2.15, 6.8, 19.94], [6.55, 4.57, 20.09], [3.53, 0.64, 20.28], [-2.28, 7.62, 20.33], [4.05, 5.73, 20.38], [3.83, 3.64, 21.08], [7.97, 0.71, 21.18], [1.15, 1.62, 21.88], [2.13, 4.5, 21.93], [2.33, 7.65, 21.98], [-0.78, 3.58, 22.17], [2.78, 0.19, 22.32], [6.73, 5.42, 22.52], [5.05, 4.22, 22.83], [3.65, 1.9, 23.14], [5.26, 7.43, 23.24], [0.89, 3.25, 23.37], [2.87, 6.36, 23.55], [5.85, 1.93, 23.58], [0.73, 5.92, 23.86], [5.78, 8.18, 24.61], [5.46, 0.04, 24.66], [-1.72, 4.99, 24.67], [-1.29, 8.09, 24.62], [-0.53, 1.53, 24.57], [5.23, 2.61, 25.48], [-0.25, 6.24, 25.68], [5.2, 4.83, 26.04], [3.1, 1.94, 25.9], [5.18, 7.42, 25.92], [0.52, 4.04, 26.48], [2.42, 6.17, 26.35], [3.01, 8.12, 26.76], [-0.86, 2.68, 27.37], [3.8, 0.38, 27.01], [6.62, 4.41, 27.52], [3.52, 3.61, 27.15], [1.23, 2.56, 28.53], [1.95, 4.76, 27.97], [4.56, 4.77, 42.37], [4.59, 6.29, 42.37], [3.84, 6.81, 41.14], [2.4, 6.3, 41.14], [4.57, 4.76, 39.88], [4.57, 6.3, 39.88], [3.85, 6.81, 38.63], [2.39, 6.3, 38.63], [4.57, 4.76, 37.37], [4.57, 6.3, 37.37], [3.85, 6.81, 36.11], [2.39, 6.3, 36.11], [4.57, 4.76, 34.85], [4.57, 6.3, 34.85], [3.85, 6.81, 33.59], [2.39, 6.3, 33.59], [4.57, 4.76, 32.34], [4.56, 6.3, 32.33], [3.82, 6.83, 31.04], [2.41, 6.29, 31.06], [4.5, 4.83, 30.02], [4.65, 6.23, 29.93], [5.05, 4.42, 43.28], [4.1, 6.64, 43.28], [0.2, 4.77, 42.37], [0.23, 6.29, 42.37], [-0.52, 6.81, 41.14], [-1.96, 6.3, 41.14], [0.21, 4.76, 39.88], [0.21, 6.3, 39.88], [-0.51, 6.81, 38.63], [-1.97, 6.3, 38.63], [0.21, 4.76, 37.37], [0.21, 6.3, 37.37], [-0.51, 6.81, 36.11], [-1.97, 6.3, 36.11], [0.21, 4.76, 34.85], [0.21, 6.3, 34.85], [-0.51, 6.81, 33.59], [-1.97, 6.3, 33.59], [0.22, 4.75, 32.34], [0.22, 6.29, 32.34], [-0.54, 6.84, 31.07], [-1.94, 6.27, 31.06], [0.13, 4.83, 29.89], [0.3, 6.25, 30.03], [0.69, 4.42, 43.28], [-0.26, 6.64, 43.28], [3.11, 2.71, 42.37], [3.14, 4.23, 42.37], [2.39, 4.76, 41.14], [0.94, 4.24, 41.14], [3.12, 2.7, 39.88], [3.12, 4.24, 39.88], [2.39, 4.76, 38.63], [0.94, 4.24, 38.63], [3.12, 2.7, 37.37], [3.12, 4.24, 37.37], [2.39, 4.76, 36.11], [0.94, 4.24, 36.11], [3.12, 2.7, 34.85], [3.12, 4.24, 34.85], [2.39, 4.76, 33.59], [0.94, 4.24, 33.59], [3.12, 2.7, 32.35], [3.12, 4.24, 32.35], [2.38, 4.77, 31.08], [0.96, 4.22, 31.06], [3.08, 2.75, 29.98], [3.22, 4.17, 29.92], [3.6, 2.36, 43.28], [2.65, 4.58, 43.28], [6.01, 0.66, 42.37], [6.04, 2.18, 42.37], [5.3, 2.7, 41.14], [3.85, 2.18, 41.14], [6.03, 0.64, 39.88], [6.03, 2.19, 39.88], [5.3, 2.7, 38.63], [3.85, 2.19, 38.63], [6.03, 0.65, 37.37], [6.03, 2.19, 37.37], [5.3, 2.7, 36.11], [3.85, 2.19, 36.11], [6.03, 0.65, 34.85], [6.03, 2.19, 34.85], [5.3, 2.7, 33.59], [3.85, 2.19, 33.59], [6.03, 0.65, 32.33], [6.03, 2.18, 32.34], [5.28, 2.71, 31.06], [3.86, 2.17, 31.07], [5.93, 0.71, 29.9], [6.1, 2.13, 30.0], [6.5, 0.31, 43.28], [5.55, 2.52, 43.28], [7.47, 2.71, 42.37], [-1.22, 4.23, 42.37], [6.75, 4.76, 41.14], [5.3, 4.24, 41.14], [7.48, 2.7, 39.88], [-1.24, 4.24, 39.88], [6.75, 4.76, 38.63], [5.3, 4.24, 38.63], [7.48, 2.7, 37.37], [-1.24, 4.24, 37.37], [6.75, 4.76, 36.11], [5.3, 4.24, 36.11], [7.48, 2.7, 34.85], [-1.24, 4.24, 34.85], [6.75, 4.76, 33.59], [5.3, 4.24, 33.59], [7.49, 2.69, 32.33], [-1.23, 4.23, 32.35], [6.74, 4.76, 31.07], [5.33, 4.22, 31.06], [7.41, 2.75, 29.82], [-1.14, 4.18, 30.02], [-0.77, 2.36, 43.28], [7.01, 4.58, 43.28], [1.65, 0.66, 42.37], [1.68, 2.18, 42.37], [0.94, 2.7, 41.14], [-0.51, 2.18, 41.14], [1.67, 0.64, 39.88], [1.67, 2.19, 39.88], [0.94, 2.7, 38.63], [-0.51, 2.19, 38.63], [1.67, 0.65, 37.37], [1.67, 2.19, 37.37], [0.94, 2.7, 36.11], [-0.51, 2.19, 36.11], [1.67, 0.65, 34.85], [1.67, 2.19, 34.85], [0.94, 2.7, 33.59], [-0.51, 2.19, 33.59], [1.66, 0.65, 32.35], [1.66, 2.19, 32.33], [0.94, 2.7, 31.06], [-0.5, 2.18, 31.04], [1.57, 0.67, 29.96], [1.74, 2.14, 29.72], [2.14, 0.31, 43.28], [1.19, 2.52, 43.28], [1.65, 6.82, 42.37], [4.59, 0.12, 42.37], [3.84, 0.65, 41.14], [2.4, 0.13, 41.14], [1.67, 6.81, 39.88], [4.57, 0.13, 39.88], [3.85, 0.65, 38.63], [2.39, 0.13, 38.63], [1.67, 6.81, 37.37], [4.57, 0.13, 37.37], [3.85, 0.65, 36.11], [2.39, 0.13, 36.11], [1.67, 6.81, 34.85], [4.57, 0.13, 34.85], [3.85, 0.65, 33.59], [2.39, 0.13, 33.59], [1.67, 6.81, 32.34], [4.58, 0.13, 32.34], [3.81, 0.66, 31.05], [2.4, 0.13, 31.06], [1.59, 6.86, 29.87], [4.66, 0.06, 30.01], [2.14, 6.47, 43.28], [4.1, 0.47, 43.28], [6.01, 6.82, 42.37], [0.23, 0.12, 42.37], [8.2, 0.65, 41.14], [6.76, 0.13, 41.14], [6.03, 6.81, 39.88], [0.21, 0.13, 39.88], [8.21, 0.65, 38.63], [6.75, 0.13, 38.63], [6.03, 6.81, 37.37], [0.21, 0.13, 37.37], [8.21, 0.65, 36.11], [6.75, 0.13, 36.11], [6.03, 6.81, 34.85], [0.21, 0.13, 34.85], [8.21, 0.65, 33.59], [6.75, 0.13, 33.59], [6.01, 6.82, 32.34], [0.2, 0.14, 32.33], [8.18, 0.66, 31.03], [6.77, 0.12, 31.04], [5.93, 6.86, 30.02], [0.31, 0.06, 29.92], [-2.22, 6.47, 43.28], [8.46, 0.47, 43.28]], "relaxed_positions_A": [[3.47, 3.19, 7.12], [1.59, 1.89, 7.41], [2.06, 4.57, 7.72], [1.92, 7.92, 7.8], [-1.05, 3.58, 7.94], [2.67, 0.12, 8.27], [6.58, 5.4, 8.32], [4.86, 4.26, 8.47], [3.65, 1.93, 8.91], [5.26, 7.29, 9.18], [0.71, 3.27, 8.93], [2.71, 6.47, 9.04], [5.87, 1.79, 9.41], [0.63, 5.91, 9.56], [5.8, 8.16, 10.43], [2.39, 8.22, 10.5], [6.92, 5.02, 10.4], [1.66, 0.06, 10.33], [8.1, 1.47, 10.44], [5.29, 2.65, 11.27], [-0.1, 6.06, 11.5], [5.06, 4.82, 11.57], [2.81, 2.0, 11.8], [5.4, 7.44, 11.85], [0.61, 4.08, 12.07], [2.28, 6.17, 12.32], [2.86, 8.16, 12.61], [-0.75, 2.69, 12.82], [3.64, 0.46, 12.97], [6.44, 4.75, 13.16], [3.53, 3.5, 13.21], [1.15, 1.62, 13.26], [-1.99, 7.75, 13.96], [2.15, 4.82, 14.06], [4.05, 5.73, 14.76], [7.94, 0.39, 14.81], [-0.58, 3.54, 14.86], [2.13, 7.7, 15.05], [5.69, 4.3, 15.2], [3.83, 1.31, 15.4], [2.13, 0.14, 15.72], [6.55, 6.06, 15.91], [2.36, 3.33, 16.22], [3.83, 7.39, 16.22], [-0.04, 2.27, 16.43], [-0.04, 6.02, 16.54], [6.55, 1.7, 16.71], [2.91, 4.11, 17.57], [-0.53, 4.11, 17.57], [4.05, 0.87, 17.57], [4.56, 4.11, 17.57], [2.36, 5.67, 17.57], [-0.58, 6.74, 18.43], [5.69, 1.96, 18.59], [2.15, 0.71, 18.71], [5.69, 6.07, 18.92], [2.36, 3.33, 18.92], [3.53, 8.19, 19.23], [-0.58, 2.05, 19.41], [-0.04, 4.04, 19.73], [2.15, 6.8, 19.94], [6.55, 4.57, 20.09], [3.53, 0.64, 20.28], [-2.28, 7.62, 20.33], [4.05, 5.73, 20.38], [3.83, 3.64, 21.08], [7.97, 0.71, 21.18], [1.15, 1.62, 21.88], [2.13, 4.5, 21.93], [2.33, 7.65, 21.98], [-0.78, 3.58, 22.17], [2.78, 0.19, 22.32], [6.73, 5.42, 22.52], [5.05, 4.23, 22.82], [3.64, 1.9, 23.16], [5.28, 7.42, 23.22], [0.88, 3.25, 23.36], [2.86, 6.33, 23.54], [5.85, 1.92, 23.57], [0.73, 5.92, 23.88], [5.77, 8.18, 24.59], [5.47, 0.04, 24.62], [-1.73, 4.99, 24.67], [-1.29, 8.1, 24.63], [-0.54, 1.52, 24.55], [5.23, 2.58, 25.48], [-0.27, 6.25, 25.69], [5.17, 4.82, 26.0], [3.09, 1.92, 25.87], [5.18, 7.4, 25.9], [0.52, 4.03, 26.48], [2.5, 6.14, 26.31], [3.01, 8.11, 26.7], [-0.9, 2.76, 27.41], [3.77, 0.31, 26.92], [6.59, 4.49, 27.48], [3.53, 3.56, 27.19], [1.2, 2.61, 28.6], [1.97, 4.77, 27.95], [4.54, 4.82, 42.46], [4.57, 6.34, 42.46], [3.83, 6.87, 41.24], [2.38, 6.35, 41.24], [4.56, 4.81, 39.98], [4.56, 6.35, 39.98], [3.83, 6.87, 38.73], [2.38, 6.35, 38.73], [4.56, 4.81, 37.47], [4.56, 6.35, 37.47], [3.83, 6.87, 36.21], [2.38, 6.35, 36.21], [4.56, 4.81, 34.95], [4.56, 6.35, 34.95], [3.83, 6.87, 33.69], [2.38, 6.35, 33.69], [4.55, 4.82, 32.44], [4.56, 6.36, 32.43], [3.8, 6.88, 31.13], [2.4, 6.33, 31.14], [4.49, 4.88, 30.08], [4.64, 6.28, 30.06], [5.03, 4.47, 43.37], [4.08, 6.69, 43.37], [0.18, 4.82, 42.46], [0.21, 6.34, 42.46], [-0.53, 6.87, 41.24], [-1.98, 6.35, 41.24], [0.2, 4.81, 39.98], [0.2, 6.35, 39.98], [-0.53, 6.87, 38.73], [-1.98, 6.35, 38.73], [0.2, 4.81, 37.47], [0.2, 6.35, 37.47], [-0.53, 6.87, 36.21], [-1.98, 6.35, 36.21], [0.2, 4.81, 34.95], [0.2, 6.35, 34.95], [-0.53, 6.87, 33.69], [-1.98, 6.35, 33.69], [0.2, 4.81, 32.43], [0.2, 6.35, 32.44], [-0.56, 6.9, 31.16], [-1.95, 6.33, 31.15], [0.13, 4.88, 30.04], [0.27, 6.31, 30.1], [0.67, 4.47, 43.37], [-0.28, 6.69, 43.37], [3.09, 2.77, 42.46], [3.12, 4.29, 42.46], [2.37, 4.81, 41.24], [0.92, 4.3, 41.24], [3.1, 2.76, 39.98], [3.1, 4.3, 39.98], [2.38, 4.81, 38.73], [0.92, 4.3, 38.73], [3.1, 2.76, 37.47], [3.1, 4.3, 37.47], [2.38, 4.81, 36.21], [0.92, 4.3, 36.21], [3.1, 2.76, 34.95], [3.1, 4.3, 34.95], [2.38, 4.81, 33.69], [0.92, 4.3, 33.69], [3.1, 2.76, 32.46], [3.11, 4.3, 32.44], [2.37, 4.82, 31.16], [0.97, 4.26, 31.14], [3.04, 2.83, 30.09], [3.2, 4.24, 30.0], [3.58, 2.42, 43.37], [2.63, 4.63, 43.37], [6.0, 0.71, 42.46], [6.03, 2.23, 42.46], [5.28, 2.76, 41.24], [3.83, 2.24, 41.24], [6.01, 0.7, 39.98], [6.01, 2.24, 39.98], [5.28, 2.76, 38.73], [3.83, 2.24, 38.73], [6.01, 0.7, 37.47], [6.01, 2.24, 37.47], [5.28, 2.76, 36.21], [3.83, 2.24, 36.21], [6.01, 0.7, 34.95], [6.01, 2.24, 34.95], [5.28, 2.76, 33.69], [3.83, 2.24, 33.69], [6.01, 0.7, 32.42], [6.01, 2.24, 32.43], [5.25, 2.78, 31.15], [3.82, 2.24, 31.18], [5.9, 0.77, 30.05], [6.08, 2.19, 30.08], [6.49, 0.36, 43.37], [5.54, 2.58, 43.37], [7.45, 2.77, 42.46], [-1.24, 4.29, 42.46], [6.73, 4.81, 41.24], [5.29, 4.3, 41.24], [7.46, 2.76, 39.98], [-1.26, 4.3, 39.98], [6.74, 4.81, 38.73], [5.28, 4.3, 38.73], [7.46, 2.76, 37.47], [-1.26, 4.3, 37.47], [6.74, 4.81, 36.21], [5.28, 4.3, 36.21], [7.46, 2.76, 34.95], [-1.26, 4.3, 34.95], [6.74, 4.81, 33.69], [5.28, 4.3, 33.69], [7.47, 2.75, 32.42], [-1.24, 4.29, 32.44], [6.72, 4.83, 31.15], [5.31, 4.28, 31.15], [7.39, 2.81, 29.97], [-1.15, 4.24, 30.12], [-0.78, 2.42, 43.37], [6.99, 4.63, 43.37], [1.64, 0.71, 42.46], [1.67, 2.23, 42.46], [0.92, 2.76, 41.24], [-0.53, 2.24, 41.24], [1.65, 0.7, 39.98], [1.65, 2.24, 39.98], [0.92, 2.76, 38.73], [-0.53, 2.24, 38.73], [1.65, 0.7, 37.47], [1.65, 2.24, 37.47], [0.92, 2.76, 36.21], [-0.53, 2.24, 36.21], [1.65, 0.7, 34.95], [1.65, 2.24, 34.95], [0.92, 2.76, 33.69], [-0.53, 2.24, 33.69], [1.64, 0.7, 32.44], [1.65, 2.23, 32.43], [0.94, 2.74, 31.18], [-0.5, 2.22, 31.12], [1.55, 0.72, 30.05], [1.74, 2.17, 29.76], [2.12, 0.36, 43.37], [1.18, 2.58, 43.37], [1.64, 6.88, 42.46], [4.57, 0.18, 42.46], [3.83, 0.7, 41.24], [2.38, 0.18, 41.24], [1.65, 6.87, 39.98], [4.56, 0.19, 39.98], [3.83, 0.7, 38.73], [2.38, 0.19, 38.73], [1.65, 6.87, 37.47], [4.56, 0.19, 37.47], [3.83, 0.7, 36.21], [2.38, 0.19, 36.21], [1.65, 6.87, 34.95], [4.56, 0.19, 34.95], [3.83, 0.7, 33.69], [2.38, 0.19, 33.69], [1.65, 6.87, 32.43], [4.55, 0.19, 32.43], [3.78, 0.73, 31.15], [2.37, 0.2, 31.16], [1.55, 6.93, 30.05], [4.62, 0.14, 30.09], [2.12, 6.53, 43.37], [4.08, 0.52, 43.37], [6.0, 6.88, 42.46], [0.21, 0.18, 42.46], [8.19, 0.7, 41.24], [6.74, 0.18, 41.24], [6.01, 6.87, 39.98], [0.2, 0.19, 39.98], [8.19, 0.7, 38.73], [6.74, 0.19, 38.73], [6.01, 6.87, 37.47], [0.2, 0.19, 37.47], [8.19, 0.7, 36.21], [6.74, 0.19, 36.21], [6.01, 6.87, 34.95], [0.2, 0.19, 34.95], [8.19, 0.7, 33.69], [6.74, 0.19, 33.69], [6.0, 6.87, 32.43], [0.19, 0.19, 32.43], [8.17, 0.72, 31.12], [6.76, 0.17, 31.12], [5.92, 6.92, 30.09], [0.27, 0.11, 30.0], [-2.24, 6.53, 43.37], [8.44, 0.52, 43.37]], "largest_force_eV_per_A": 0.136}, "notes_on_the_results": {"warnings": ["Bi₁₂SiO₂₀'s bare levels, and so the dipole, are those of its partly filled plane, and may be far from a real surface's. So may the line-up, where the crystals hardly bond.", "Alone, the slab of C has states deep in its gap, as a face that isn't fully reconstructed does. Its bare levels, the dipole and the work may therefore be far from a real surface's, and so may the line-up where the crystals hardly bond.", "The joined cell has next to no gap in r²SCAN, so the offsets depend on how the states there are filled.", "The joined cell has rearranged, moving an atom of O in Bi₁₂SiO₂₀ by 1.5 Å, and another search could end elsewhere.", "The comparison with measurements had no search of the whole zone, and took every spin–orbit shift from r²SCAN, so it doesn't test how the edges of Bi₁₂SiO₂₀ are found here."], "why_null": "Values of bare_ionisation_energy_eV, bare_electron_affinity_eV, valence_offset_eV, conduction_offset_eV, work_of_separation_J_per_m2, interface_dipole_eV and alignment that aren't known to be sound are left out."}, "run_times": ["structure search with the learned potential PET-MAD and D3 (291 atoms): 1,669 s on 16 vCPUs (AMD EPYC).", "r²SCAN+rVV10 potentials and edges of a bulk crystal in our DFT code, 2 runs (2 to 33 atoms): 7 to 11 s each on 16 vCPUs (AMD EPYC).", "HSE06 band edges of a bulk crystal in our DFT code (33 atoms): 18 s on 60 vCPUs (AMD EPYC).", "HSE06 band edges of a bulk crystal in our DFT code (2 atoms): 4 s on 16 vCPUs (AMD EPYC).", "r²SCAN+rVV10 relaxation of a slab in our DFT code, 4 runs (99 to 291 atoms): 131 to 1,226 s each on 16 vCPUs (AMD EPYC, Intel Xeon).", "r²SCAN+rVV10 single point of a slab in our DFT code (291 atoms): 203 s on 60 vCPUs (Intel Xeon).", "r²SCAN+rVV10 single point of a slab in our DFT code, 2 runs (99 to 192 atoms): 72 to 91 s each on 16 vCPUs (AMD EPYC).", "HSE06 band edges of Bi₁₂SiO₂₀, at listed points and over the zone, in our DFT code (33 atoms): 38 s on 16 vCPUs (AMD EPYC).", "HSE06 band edges of Bi₁₂SiO₂₀ over the zone, without and with spin–orbit coupling, each started from r²SCAN, in our DFT code (33 atoms): 369 s on 16 vCPUs (Intel Xeon).", "HSE06 band edges of C, at listed points and over the zone, in our DFT code (2 atoms): 6 s on 16 vCPUs (AMD EPYC)."]}